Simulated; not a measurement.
{"material": "C2/c Nb₂O₅(100) on C2/c Ta₂O₅(100)", "family": "junctions of semiconductors and insulators", "design": {"substrate": "Ta2O5", "film": "Nb2O5", "fit": 1}, "method": "One abrupt interface between two stoichiometric slabs in vacuum, at 0 K, with the film strained to the substrate. Indices are on the axes of each space group's standard setting. Each crystal was relaxed beforehand in r²SCAN+rVV10 in VASP. The learned potential PET-MAD ranked its faces and endings, and with D3 chose the arrangement, and but for magnetic metals and some other magnets set the film's thinning and inner displacements and each slab's far face, which DFT holds as they are. r²SCAN+rVV10 in our DFT code (PAW, 480 eV, dipole correction) relaxed up to 6 Å on each side of the interface, and the same atoms of each slab alone, for up to three pairs of endings. The values are those of the pair with the highest work of separation less the cost of its two cuts, which is the potential's less what the bare slabs gain in DFT. Band edges are those of the unstrained bulk crystals in HSE06, plus any spin–orbit shift from r²SCAN in VASP, lined up by the atoms' potentials in each slab's middle, and followed to the interface along any field there.", "check_against_measurements": {"summary": "The valence offsets were compared with published measurements on 103 pairs, whatever face was measured, and the conduction offsets on 40, many of them derived from measured gaps. They were 0.91 and 0.93 eV off (root mean square). Half of the valence offsets were within 0.38 eV, but 19 missed by over 1 eV, and the worst by 3.9 eV. Sorted afterwards, those with a face that is said to be made neutral by a partly filled plane, or with a warning of a field, did no better than predicting no change, and those with a gap of over 6 eV were about 1.2 eV off. The work and the dipole are unchecked. About a fifth of the library was added after this comparison: most of its magnets, ordered alloys and semimetals, every crystal of over 24 atoms, and those with Pr, Nd or a noble gas.", "properties": {"valence offset": {"bar": "missed, with a mean error in a change of 0.92 eV, against a bar of 0.35 and 1.76 for predicting no change", "least_change_taken_as_resolved": "0.95 eV"}, "conduction offset": {"bar": "missed, with a mean error in a change of 0.70 eV, against a bar of 0.35 and 1.42 for predicting no change", "least_change_taken_as_resolved": "0.95 eV"}}}, "known_limit": "Our DFT code often warns that a k-mesh, which is shifted off Γ, lacks the crystal's symmetry. For 107 bulk crystals with that warning, the HSE06 gaps were within 0.1 eV of VASP's. Its effect on the slabs is untested.", "warnings": ["This is the B form of Ta₂O₅, which is made under pressure, and not the form of usual films.", "Nothing tests how far the two crystals would react in time, or whether this interface could be grown. Other faces, endings or oxygen contents can give very different values."], "substrate": {"formula": "Ta2O5", "space_group": "C2/c", "lattice_lengths_A": [12.798, 4.838, 5.511], "face": "(100)", "cells_in_the_ending": 1, "outer_planes_before_relaxing": "O₂, Ta₂ at 0.8 Å, O₂ at 1.2 Å, O₂ at 2.5 Å", "on_the_relaxed_bare_face": "each element's outermost atom lies at a depth of 0.0 Å for O and 0.8 Å for Ta", "hse06_gap_eV": 4.69, "r2scan_rvv10_gap_without_spin_orbit_coupling_eV": 3.68, "spin_orbit_coupling_included": true, "bare_ionisation_energy_eV": 8.86, "bare_electron_affinity_eV": 4.18}, "film": {"formula": "Nb2O5", "space_group": "C2/c", "lattice_lengths_A": [12.77, 4.868, 5.545], "face": "(100)", "cells_in_the_ending": 1, "outer_planes_before_relaxing": "O₂, Nb₂ at 0.8 Å, O₂ at 1.2 Å, O₂ at 2.5 Å", "on_the_relaxed_bare_face": "each element's outermost atom lies at a depth of 0.0 Å for O and 0.8 Å for Nb", "note": "The lattice lengths are the unstrained crystal's, and the bare levels the strained film's.", "hse06_gap_eV": 4.11, "r2scan_rvv10_gap_without_spin_orbit_coupling_eV": 3.09, "spin_orbit_coupling_included": true, "bare_ionisation_energy_eV": 8.81, "bare_electron_affinity_eV": 4.7}, "fit": "1 cell of Nb₂O₅(100) on 1 of Ta₂O₅(100), with [010] along [010], in 26.7 Å² and 84 atoms; the film is strained by −0.6% and −0.6% in the plane and +0.4% along its normal", "values": {"valence_offset_eV": -0.14, "conduction_offset_eV": -0.72, "work_of_separation_J_per_m2": 2.44, "shortest_distance_across_A": 2.11, "interface_dipole_eV": -0.19, "alignment": "between types I and II, as the two valence edges are nearly level"}, "standard_errors": {}, "definitions": {"valence_offset_eV": "The film's valence edge less the substrate's.", "conduction_offset_eV": "The film's conduction edge less the substrate's.", "work_of_separation_J_per_m2": "The energy to part the interface into two relaxed slabs, with the film still strained.", "shortest_distance_across_A": "The shortest distance between an atom of the substrate and one of the film.", "interface_dipole_eV": "How far joining raises the film's levels against the substrate's, from where a common vacuum level puts them."}, "search": ["the learned potential PET-MAD, with D3's dispersion, relaxed 32 placings, and has a work of separation of 2.24 J/m² for this one", "Ta₂O₅ ends, before relaxing and in one cell of its face, in O₂, Ta₂ at 0.8 Å, O₂ at 1.2 Å, O₂ at 2.5 Å", "Nb₂O₅ ends, before relaxing and in one cell of its face, in O₂, Nb₂ at 0.8 Å, O₂ at 1.2 Å, O₂ at 2.5 Å"], "other_endings": [], "bonding": "shortest distance across 2.11 Å (O–Ta, the film's atom first); contacts within 1.17 times their covalent radii and 0.7 Å of both atoms' shortest: O–Ta 7.5 per nm² at 2.11 Å, Nb–O 7.5 per nm² at 2.13 Å", "structure": {"cell_A": [[4.838, 0.0, 0.0], [0.0, 5.511, 0.0], [0.0, 0.0, 50.4]], "symbols": "O O Ta Ta O O O O O O Ta Ta O O O O Ta Ta O O O O O O Ta Ta O O O O Ta Ta O O O O O O Ta Ta O O O O Nb Nb O O O O O O Nb Nb O O O O Nb Nb O O O O O O Nb Nb O O O O Nb Nb O O O O O O Nb Nb O O", "substrate_atoms": 42, "positions_from_the_learned_potential_A": [[0.14, 5.14, 7.11], [4.69, 2.39, 7.1], [1.07, 3.65, 7.91], [3.75, 0.89, 7.91], [2.27, 2.12, 7.92], [2.56, 4.88, 7.92], [4.34, 0.99, 9.71], [0.49, 3.74, 9.71], [2.7, 2.86, 11.05], [2.14, 0.11, 11.05], [3.64, 1.34, 11.44], [1.2, 4.09, 11.44], [4.49, 5.05, 12.25], [0.35, 2.29, 12.25], [2.77, 1.22, 13.36], [2.07, 3.98, 13.36], [3.61, 4.94, 14.18], [1.23, 2.19, 14.18], [4.56, 3.41, 14.56], [0.27, 0.66, 14.56], [1.96, 2.55, 15.91], [2.88, 5.3, 15.91], [0.27, 4.44, 17.25], [4.56, 1.68, 17.25], [1.23, 2.91, 17.64], [3.61, 0.15, 17.64], [2.07, 1.12, 18.45], [2.77, 3.88, 18.45], [0.35, 2.8, 19.56], [4.49, 0.05, 19.55], [1.19, 1.0, 20.38], [3.65, 3.76, 20.38], [2.13, 4.98, 20.75], [2.71, 2.22, 20.76], [4.35, 4.15, 22.1], [0.48, 1.39, 22.1], [2.71, 0.56, 23.45], [2.13, 3.31, 23.45], [3.65, 4.54, 23.84], [1.19, 1.78, 23.84], [4.49, 2.74, 24.65], [0.35, 5.49, 24.65], [2.54, 4.99, 43.3], [2.29, 2.23, 43.3], [3.5, 0.88, 42.47], [1.33, 3.64, 42.47], [4.67, 2.52, 42.48], [0.16, 5.27, 42.47], [1.92, 3.56, 40.69], [2.91, 0.81, 40.68], [0.28, 1.65, 39.35], [4.55, 4.41, 39.35], [1.25, 3.11, 38.95], [3.59, 0.36, 38.95], [2.07, 4.98, 38.13], [2.77, 2.22, 38.13], [0.35, 3.28, 37.05], [4.48, 0.53, 37.05], [1.15, 5.15, 36.21], [3.68, 2.4, 36.21], [2.16, 1.08, 35.83], [2.68, 3.83, 35.83], [4.37, 1.92, 34.49], [0.46, 4.68, 34.49], [2.68, 0.02, 33.15], [2.16, 2.78, 33.16], [3.68, 1.46, 32.77], [1.15, 4.22, 32.77], [4.48, 3.33, 31.93], [0.35, 0.58, 31.93], [2.77, 1.62, 30.85], [2.06, 4.38, 30.85], [3.58, 3.49, 30.02], [1.26, 0.74, 30.02], [4.55, 4.96, 29.64], [0.29, 2.21, 29.64], [1.93, 0.28, 28.29], [2.9, 3.03, 28.29], [0.29, 3.84, 26.96], [4.54, 1.09, 26.96], [1.25, 5.32, 26.57], [3.59, 2.56, 26.57], [2.06, 1.68, 25.75], [2.78, 4.44, 25.75]], "relaxed_positions_A": [[0.14, 5.14, 7.11], [4.69, 2.39, 7.1], [1.07, 3.65, 7.91], [3.75, 0.89, 7.91], [2.27, 2.12, 7.92], [2.56, 4.88, 7.92], [4.34, 0.99, 9.71], [0.49, 3.74, 9.71], [2.7, 2.86, 11.05], [2.14, 0.11, 11.05], [3.64, 1.34, 11.44], [1.2, 4.09, 11.44], [4.49, 5.05, 12.25], [0.35, 2.29, 12.25], [2.77, 1.22, 13.36], [2.07, 3.98, 13.36], [3.61, 4.94, 14.18], [1.23, 2.19, 14.18], [4.56, 3.41, 14.56], [0.27, 0.66, 14.56], [1.96, 2.55, 15.91], [2.88, 5.3, 15.91], [0.27, 4.44, 17.25], [4.56, 1.68, 17.25], [1.23, 2.91, 17.64], [3.61, 0.15, 17.64], [2.07, 1.12, 18.45], [2.77, 3.88, 18.45], [0.35, 2.81, 19.56], [4.49, 0.06, 19.56], [1.19, 1.01, 20.37], [3.65, 3.76, 20.37], [2.14, 4.99, 20.76], [2.7, 2.24, 20.76], [4.37, 4.14, 22.1], [0.47, 1.39, 22.1], [2.7, 0.53, 23.46], [2.14, 3.29, 23.46], [3.65, 4.51, 23.83], [1.18, 1.76, 23.83], [4.49, 2.72, 24.65], [0.35, 5.47, 24.65], [2.54, 4.99, 43.29], [2.29, 2.23, 43.29], [3.5, 0.89, 42.47], [1.33, 3.64, 42.47], [4.67, 2.52, 42.48], [0.16, 5.28, 42.47], [1.92, 3.57, 40.68], [2.91, 0.81, 40.68], [0.28, 1.66, 39.35], [4.55, 4.41, 39.35], [1.25, 3.12, 38.95], [3.59, 0.36, 38.95], [2.07, 4.99, 38.12], [2.77, 2.23, 38.12], [0.35, 3.29, 37.04], [4.48, 0.53, 37.04], [1.15, 5.16, 36.21], [3.68, 2.4, 36.21], [2.16, 1.08, 35.82], [2.68, 3.84, 35.82], [4.37, 1.93, 34.49], [0.46, 4.69, 34.49], [2.68, 0.03, 33.15], [2.16, 2.79, 33.15], [3.68, 1.47, 32.76], [1.15, 4.22, 32.76], [4.49, 3.34, 31.93], [0.35, 0.58, 31.93], [2.77, 1.63, 30.85], [2.06, 4.38, 30.84], [3.58, 3.49, 30.02], [1.26, 0.73, 30.02], [4.55, 4.96, 29.63], [0.28, 2.2, 29.63], [1.95, 0.27, 28.29], [2.89, 3.02, 28.29], [0.28, 3.84, 26.96], [4.55, 1.08, 26.96], [1.25, 5.31, 26.57], [3.58, 2.55, 26.57], [2.06, 1.67, 25.75], [2.78, 4.43, 25.75]], "largest_force_eV_per_A": 0.057}, "run_times": ["structure search with the learned potential PET-MAD and D3 (84 atoms): 202 s on 16 vCPUs (AMD EPYC).", "r²SCAN+rVV10 potentials and edges of a bulk crystal in our DFT code, 2 runs (14 atoms): 8 to 9 s each on 16 vCPUs (Intel Xeon).", "HSE06 band edges of a bulk crystal in our DFT code, 2 runs (14 atoms): 10 to 19 s each on 16 vCPUs (AMD EPYC, Intel Xeon).", "r²SCAN+rVV10 relaxation of a slab in our DFT code, 3 runs (42 to 84 atoms): 40 to 129 s each on 16 vCPUs (AMD EPYC).", "r²SCAN+rVV10 single point of a slab in our DFT code, 3 runs (42 to 84 atoms): 20 to 69 s each on 16 vCPUs (AMD EPYC, Intel Xeon)."]}